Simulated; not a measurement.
{"formula": "CsHgPO4", "space_group": "Pnma", "property": "Bader charges", "method": {"name": "r²SCAN, with Bader's analysis of the density", "program": "our DFT code", "known_error": "In our tests on over 100 crystals, our DFT code's and VASP's mean charges of an element differed by 0.01 e in the median, and by about 0.3 e at most, in perchlorates, where our DFT code's match a calculation with all the electrons."}, "notes": ["Sites are numbered by element in the order of the structure's list, and are given only where an element's atoms differ by 0.05 e or more.", "A Bader charge is not an oxidation state: in a salt it's usually smaller, and in an alloy it also counts how the atoms share the space.", "Our own script averages the atoms' charges, and gives any maximum of the density on a bond between two like atoms of a non-metal or metalloid to those atoms.", "The values leave out spin–orbit coupling.", "The remaining notes are on the crystal's structure and ground state.", "The gap in r²SCAN is typically 20 to 30% too narrow, by our tests."], "values": {"mean_charges_e": {"Cs": 0.9, "Hg": 1.12, "P": 3.84, "O": -1.46}, "charges_of_unlike_sites_e": {"O1": -1.39, "O2": -1.39, "O3": -1.54}, "mean_basin_volumes_Å3": {"Cs": 35.8, "Hg": 22.1, "P": 2.9, "O": 16.2}}, "structure": {"cell": {"a": 9.187, "b": 6.056, "c": 9.042}, "sites": [["Cs", "4c", 0.0203, 0.25, 0.1733], ["Hg", "4c", 0.1689, 0.25, 0.602], ["P", "4c", 0.3157, 0.25, 0.902], ["O", "4c", 0.356, 0.25, 0.7319], ["O", "4c", 0.4635, 0.25, 0.9883], ["O", "8d", 0.2311, 0.0408, 0.9401]], "relaxed_in": "r²SCAN", "starting_structure": "a guess, made by putting other elements into another crystal's structure, and relaxing or resizing it with learned potentials"}, "ground_state": {"method": "r²SCAN", "program": "our DFT code", "energy_above_hull_meV_per_atom": 0, "magnetic_order": "none"}, "run_times": {"this_property": ["Our DFT code, r²SCAN single point with Bader charges (28 atoms, 72 k-points): 22 s on 16 vCPUs (Intel Xeon)."]}}